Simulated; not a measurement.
{"series": "The ideal strength of zinc-blende InP in shear on (1 1 1) along [1 1 -2], with a guest on 1 of 8 P sites", "what_changes": "the guest", "about": "These values are gathered from the members' own records, and the series may have further members that aren't given here. A pair of members is compared in the methods that have both. The methods disagree on it if two put it in opposite orders, each by more than any stated margin, and it's otherwise too close to tell if one is within that margin. Signs are counted likewise. A percentage is null where the mean size is within the margin. Agreement between methods doesn't show that they're right.", "quantities": [{"quantity": "the peak stress, in GPa", "methods_and_checks": ["The ideal strength is the first peak of the true stress against the engineering strain, along a path that keeps the cell's periodicity and the symmetry that the load leaves. It is an upper bound for a crystal with no defects, and real ones usually fail far below it. But where a guest's first peak comes at under 65% of the strain of the pure host's, its path is followed on, and a clearly higher peak is given in its place, unless the cell keeps a strain of over 5% along the load, or a change in energy of over 0.2 eV, once it's unloaded from there. Each functional followed its own path in VASP 6.6.1 (a patched build), but any value of HSE06's is an estimate from a single point. Earlier instabilities were tested only in the pure host. Values of this sort haven't been checked against measurements."], "members": [{"member": "C", "r2SCAN": 4.43, "PBEsol": 3.66, "RPBE": 4.06, "HSE06": 4.69}, {"member": "N", "r2SCAN": 4.27, "PBEsol": 3.51, "RPBE": 4.03, "HSE06": 4.68}, {"member": "O", "r2SCAN": 3.75, "PBEsol": 3.24, "RPBE": 3.52, "HSE06": 4.22}, {"member": "Si", "r2SCAN": 4.45, "PBEsol": 3.7, "RPBE": 4.06, "HSE06": 5.01}, {"member": "S", "note": "HSE06's estimate is rough, since on its coarser k-mesh the same estimate of r²SCAN's own stress is 32% off. The peak is far out, so a distortion that the path forbids may well set in much earlier.", "r2SCAN": 3.11, "PBEsol": 2.44, "RPBE": 3.09, "HSE06": 3.37}, {"member": "As", "note": "HSE06's estimate is rough, since on its coarser k-mesh the same estimate of r²SCAN's own stress is 9% off.", "r2SCAN": 4.57, "PBEsol": 3.83, "RPBE": 4.2, "HSE06": 5.29}, {"member": "Sb", "note": "HSE06's estimate is rough, since on its coarser k-mesh the same estimate of r²SCAN's own stress is 12% off.", "r2SCAN": 3.99, "PBEsol": 3.31, "RPBE": 3.69, "HSE06": 4.64}, {"member": "Te", "note": "HSE06's estimate is rough, since on its coarser k-mesh the same estimate of r²SCAN's own stress is 25% off. The peak is far out, so a distortion that the path forbids may well set in much earlier.", "r2SCAN": 3.36, "PBEsol": 2.55, "RPBE": 3.19, "HSE06": 3.72}, {"member": "Bi", "note": "HSE06's estimate is rough, since on its coarser k-mesh the same estimate of r²SCAN's own stress is 5% off.", "r2SCAN": 3.47, "PBEsol": 2.75, "RPBE": 3.19, "HSE06": 3.96}], "agreement": {"margin": 0.2, "all methods": {"on_each_member's_sign": {"agree": 9, "disagree": 0}, "on_each_pair's_order": {"agree": 24, "disagree": 0, "too_close_to_tell": 12}}, "PBEsol against r2SCAN": {"on_each_member's_sign": {"agree": 9, "disagree": 0}, "on_each_pair's_order": {"agree": 27, "disagree": 0, "too_close_to_tell": 9}, "mean_difference": -0.712, "mean_absolute_difference_as_percent_of_the_mean_size": 18.1, "mean_absolute_difference_in_changes_between_members_as_percent_of_their_mean_size": 14.6}, "RPBE against r2SCAN": {"on_each_member's_sign": {"agree": 9, "disagree": 0}, "on_each_pair's_order": {"agree": 26, "disagree": 0, "too_close_to_tell": 10}, "mean_difference": -0.263, "mean_absolute_difference_as_percent_of_the_mean_size": 6.7, "mean_absolute_difference_in_changes_between_members_as_percent_of_their_mean_size": 21.0}, "HSE06 against r2SCAN": {"on_each_member's_sign": {"agree": 9, "disagree": 0}, "on_each_pair's_order": {"agree": 28, "disagree": 0, "too_close_to_tell": 8}, "mean_difference": 0.464, "mean_absolute_difference_as_percent_of_the_mean_size": 11.8, "mean_absolute_difference_in_changes_between_members_as_percent_of_their_mean_size": 30.2}}}, {"quantity": "the peak stress's change from the pure host's, in per cent", "methods_and_checks": ["The ideal strength is the first peak of the true stress against the engineering strain, along a path that keeps the cell's periodicity and the symmetry that the load leaves. It is an upper bound for a crystal with no defects, and real ones usually fail far below it. But where a guest's first peak comes at under 65% of the strain of the pure host's, its path is followed on, and a clearly higher peak is given in its place, unless the cell keeps a strain of over 5% along the load, or a change in energy of over 0.2 eV, once it's unloaded from there. Each functional followed its own path in VASP 6.6.1 (a patched build), but any value of HSE06's is an estimate from a single point. Earlier instabilities were tested only in the pure host. Values of this sort haven't been checked against measurements."], "members": [{"member": "C", "r2SCAN": -6.8, "PBEsol": -7.9, "RPBE": -7.9}, {"member": "N", "r2SCAN": -10.2, "PBEsol": -11.6, "RPBE": -8.6}, {"member": "O", "r2SCAN": -21.2, "PBEsol": -18.4, "RPBE": -20.3}, {"member": "Si", "r2SCAN": -6.4, "PBEsol": -6.9, "RPBE": -7.9}, {"member": "S", "note": "HSE06's estimate is rough, since on its coarser k-mesh the same estimate of r²SCAN's own stress is 32% off. The peak is far out, so a distortion that the path forbids may well set in much earlier.", "r2SCAN": -34.6, "PBEsol": -38.7, "RPBE": -30.0}, {"member": "As", "note": "HSE06's estimate is rough, since on its coarser k-mesh the same estimate of r²SCAN's own stress is 9% off.", "r2SCAN": -4.0, "PBEsol": -3.8, "RPBE": -4.7}, {"member": "Sb", "note": "HSE06's estimate is rough, since on its coarser k-mesh the same estimate of r²SCAN's own stress is 12% off.", "r2SCAN": -16.1, "PBEsol": -16.8, "RPBE": -16.3}, {"member": "Te", "note": "HSE06's estimate is rough, since on its coarser k-mesh the same estimate of r²SCAN's own stress is 25% off. The peak is far out, so a distortion that the path forbids may well set in much earlier.", "r2SCAN": -29.3, "PBEsol": -35.7, "RPBE": -27.7}, {"member": "Bi", "note": "HSE06's estimate is rough, since on its coarser k-mesh the same estimate of r²SCAN's own stress is 5% off.", "r2SCAN": -27.1, "PBEsol": -30.9, "RPBE": -27.7}], "agreement": {"margin": 2.0, "all methods": {"on_each_member's_sign": {"agree": 9, "disagree": 0}, "on_each_pair's_order": {"agree": 31, "disagree": 0, "too_close_to_tell": 5}}, "PBEsol against r2SCAN": {"on_each_member's_sign": {"agree": 9, "disagree": 0}, "on_each_pair's_order": {"agree": 34, "disagree": 0, "too_close_to_tell": 2}, "mean_difference": -1.67, "mean_absolute_difference_as_percent_of_the_mean_size": 13.5, "mean_absolute_difference_in_changes_between_members_as_percent_of_their_mean_size": 23.5}, "RPBE against r2SCAN": {"on_each_member's_sign": {"agree": 9, "disagree": 0}, "on_each_pair's_order": {"agree": 32, "disagree": 0, "too_close_to_tell": 4}, "mean_difference": 0.511, "mean_absolute_difference_as_percent_of_the_mean_size": 8.2, "mean_absolute_difference_in_changes_between_members_as_percent_of_their_mean_size": 15.9}}}]}